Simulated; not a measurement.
{"formula": "Bi2IrO6", "space_group": "Pc", "property": "magnetic ground state among collinear orders", "method": {"name": "r²SCAN", "program": "The DFT code, and the DFT code for spin–orbit coupling, in r²SCAN's locally collinear form", "known_error": "On oxides and halides that come out as metals without a U in our tests, it told rightly whether a magnet has a net moment or is an antiferromagnet in 25 of 44, and gave moments to 32 of 38 that have no magnetic order."}, "notes": ["The moments are spins alone, and a site's is that within a sphere whose radius is about 0.4 of its atom's shortest bond. That holds only a third to three quarters of a 4d or 5d ion's spin.", "A label such as O3 counts that element's sites, in the structure's order.", "The values with spin–orbit coupling rest on a further run, with no atom moved and the spins started along c. All the others leave it out.", "Without a U, r²SCAN can turn an insulating oxide or halide with moments into a metal.", "The magnetic orders were compared without spin–orbit coupling, which is strong on Ir, and can change which is lowest.", "r²SCAN can give a metal moments that are too large, or that the real one lacks, and can choose the wrong order."], "caution": "Some of these results are doubtful; see the notes after them.", "structure": {"cell": {"a": 8.784, "b": 5.273, "c": 5.274, "beta": 106.89}, "sites": [["Bi", "2a", 0, 0.2373, 0], ["Bi", "2a", 0.3156, 0.2637, 0.6533], ["Ir", "2a", 0.6539, 0.2494, 0.2641], ["O", "2a", 0.1525, 0.0076, 0.8086], ["O", "2a", 0.1591, 0.4916, 0.3128], ["O", "2a", 0.4325, 0.3274, 0.143], ["O", "2a", 0.602, 0.0487, 0.5361], ["O", "2a", 0.6998, 0.4483, 0.9862], ["O", "2a", 0.8739, 0.1716, 0.3785]], "relaxed_in": "r²SCAN", "starting_structure": "a guess, made by putting other elements into another crystal's structure, and relaxing or resizing it with learned potentials"}, "values": {"magnetic_order": "antiferromagnetic", "kind_of_order_is_decided_in_this_method": true, "net_moment_μB_per_formula_unit": 0.0, "site_moments_μB": {"Ir": [0.8, -0.8], "O3": [0.23, -0.23], "O4": [0.07, -0.07], "O5": [0.07, -0.07], "O6": [0.27, -0.27]}, "with_spin_orbit": {"sizes_of_spin_moments_μB": {"Ir": 0.7, "O": {"from": 0.01, "to": 0.24}}, "net_spin_moment_μB_per_formula_unit": 0.37}, "without_it_on_the_same_k_points": {"sizes_of_spin_moments_μB": {"Ir": 0.81, "O": {"from": 0.01, "to": 0.27}}, "net_spin_moment_μB_per_formula_unit": 0.0}, "list_of_orders": [{"order": "the ground state's order (spins opposed in all of the Ir–Ir pairs at 3.73 Å and none at 8.78 Å)", "energy_meV_per_magnetic_atom": -61}, {"order": "spins opposed in all of the Ir–Ir pairs at 3.73 Å and all at 8.78 Å", "energy_meV_per_magnetic_atom": -56}, {"order": "spins opposed in half of the Ir–Ir pairs at 3.73 Å and all at 8.78 Å", "energy_meV_per_magnetic_atom": -41}, {"order": "spins opposed in half of the Ir–Ir pairs at 3.73 Å and none at 8.78 Å", "energy_meV_per_magnetic_atom": -30}, {"order": "parallel spins", "energy_meV_per_magnetic_atom": 0}]}, "ground_state": {"method": "r²SCAN", "program": "The DFT code, and the DFT code for spin–orbit coupling, in r²SCAN's locally collinear form", "energy_above_hull_meV_per_atom": 16}, "notes_on_the_results": {"notes": ["By their coarse meshes of k-points, the list's energies can be several meV off.", "Learned potentials relaxed some other structures of this formula and put them higher, and DFT didn't calculate them, so one may still be lower.", "Spins are opposed in all of the Ir–Ir pairs at 3.73 Å and in none at 5.27 Å. The spins form alternating (010) layers, 2.6 Å apart. The pairs that O bridges at over 140° are Ir–O–Ir at 3.73 Å (146 to 148°), all opposed.", "This is the lowest state found from 20 collinear starts. The list's distances and energies, per Ir, are from rougher runs with fewer k-points, on one structure close to the final one. With the two compared states relaxed and with the full k-points, this state lies 48 meV per Ir below parallel spins. The list leaves out further states, from −2.2 up.", "Spin–orbit coupling takes the ground state's density of states at the Fermi level from 0.07 to 0.17 per eV per atom.", "The spins' common axis was held where it started, and another may be lower in energy.", "With spin–orbit coupling, Ir's spin density can point many ways within each atom, and r²SCAN has no unique form for that. The run with it takes the locally collinear form, which follows the spin's direction at each point. The gap and Ir's spin can depend strongly on that choice, and on the code. The projected form, which is the DFT code's default and takes only the spin along one axis, tends to give narrower gaps, and the multicollinear form wider ones. None is known to be the most accurate.", "The integral of the spin density's size, whatever its direction, is 1.81 μB per formula unit with the coupling and 2.04 without it."]}}